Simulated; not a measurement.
{"reaction": "Al(CH3CH(CH3)O)(CH3)2 + N2H4 → Al(CH3CH(CH3)O)(NH2NH)(CH3) + CH4", "what": "Protolysis in the gas: the NH2NH of N2H4 takes the place of CH3 on Al, and that leaves with its H.", "abbreviations": {"CH3CH(CH3)O": "isopropoxide"}, "about": "One reaction of two uncharged molecules in the gas. The first is a precursor for atomic layer or chemical vapour deposition, a fragment of one or the product of its earlier exchanges, and the other a co-reactant, etchant, by-product or radical that it may meet. Such reactions run where doses overlap, and are only analogues of those on a surface. The reaction was listed by rule, so the same pair may react faster in another way, and its molecules may never have been made. Each is taken as a monomer, though some, such as BH3 and many of Al's, dimerise. Formulas show which atoms are joined, and no multiple bonds.", "method": {"program": "PySCF 2.15.1, in Gaussian basis sets with density fitting. Elements beyond Kr have scalar-relativistic core potentials, and lighter ones no relativity.", "search": "The learned potential OrbMol-v2 searched each molecule's shapes, conformers and spins. It sought the path from random guesses with the bonds half made, and by drawing the free molecules together, and followed each saddle down on both sides. Isomers of one complex are taken to interconvert freely.", "structures": "The lowest few forms of each molecule and the lowest path's saddles were relaxed in ωB97X-D3(BJ), in def2-TZVP with def2-SVP on C and H. So were that path's intermediates, and the reactants' complex and the deepest one where the potential binds them by over 34 kJ/mol, in one whole spin. That functional also gave the harmonic vibrations (by finite differences), the dipoles, the Mayer bond orders and the Hirshfeld charges, whose free atoms are spherical, spin-restricted Hartree–Fock ones.", "energies": "Single points on those structures in def2-TZVPD, with no counterpoise correction. ωB97M-V is the main method, and each molecule has the spin that is lowest in it. Open shells are unrestricted, and so is a singlet saddle, pair's complex or molecule with a partly filled d shell, where ωB97X-D3(BJ) finds that lower. Those states were tested for stability only in that functional, from which the others start. The d⁰ molecules of Cr, Ru and Os were tested too, unless a doubt says otherwise, but are taken as open shells only where all four functionals prefer that by 8 kJ/mol or more, since exact exchange favours it. Other singlet molecules are restricted and untested. r²SCAN has no exact exchange, and usually puts barriers too low. Spin–orbit coupling is left out, but for the levels of free O, OH and halogen atoms, which are from separate first-order PBE0 runs in our DFT code.", "CCSD(T)": "On restricted Hartree–Fock orbitals with a frozen core, in def2-TZVPP, plus MP2's change on going to def2-QZVPP. It isn't extrapolated to a complete basis. Transition metals' outer s and p shells, and the d shells of Ga to Br and In to I, are correlated in these valence bases with no counterpoise correction, which overbinds their saddles and complexes (by up to 26 kJ/mol, or 39%, in a few tests in MP2).", "thermal_terms": "Ideal gases at 1 bar, of rigid rotors with unscaled harmonic vibrations, each in one conformer. The entropy of modes under about 100 cm⁻¹ is damped by Grimme's formula. All the methods share these terms.", "rates": "Transition-state theory from the free reactants over each saddle, with Eckart's tunnelling. That is in series with their meeting, as hard spheres 5 Å across, and with the products' parting, by detailed balance with such a meeting (or for a single product, with its falling apart at kT/h). They're forward rates, in the limit of high pressure, with any complex in a steady state. An error of 10 kJ/mol changes one eightfold at 300 °C. The shared entropies' error can be tenfold too, and isn't in the spread."}, "known_errors": ["Against measurements on small molecules, ωB97M-V missed three of our five marks. Its reaction enthalpies are off by 7 kJ/mol on average (8%) in 27 cases with no transition metal, which passed, and by 20 (24%) in 14 with one, which missed. Its 16 rates of abstraction are off threefold on average, which passed. Its 12 other rates are off twentyfold, and their changes between like cases by 106%, which missed. The worst are its only two of transition metals: Ti(NMe2)4 with NH3 is ten million times too slow, for no known reason, and Fe(CO)4 with H2, which changes spin, 20,000 times too fast. Its 20 activation energies are off by 7 kJ/mol (42%), which missed. In that order CCSD(T), which lacks that Ti case, is off by 6%, 16%, elevenfold, eightfold and 21%. Four more cases have no calculated rate. Nearly all the rates are of silanes and germanes, and none is of Mo, W, Ru, Rh or Ir, nor of an exchange between centres, a silylation, an addition to an oxo or a transfer of O.", "In 47 random cases with a rate, most of them small, a separate search from other random starts gave one over ten times higher in 1 (2%), by 300,000 times, and over ten times lower in 2.", "DFT refines only the potential's lowest saddle for a stage, unless that fails. "], "molecules": {"Al(CH3CH(CH3)O)(CH3)2": {"spin": "singlet", "reacting_bonds": ["Al–C 1.95 Å, order 1.08"], "charges_e": ["Al +0.61"], "dipole_D": 0.99, "symmetry_number": 1}, "N2H4": {"spin": "singlet", "reacting_bonds": ["H–N 1.02 Å, order 0.99"], "dipole_D": 2.04, "symmetry_number": 2}, "Al(CH3CH(CH3)O)(NH2NH)(CH3)": {"spin": "singlet", "reacting_bonds": ["Al–N 1.82 Å, order 0.90; summed over that group's 2 donor atoms, 1.41"], "charges_e": ["Al +0.55"], "dipole_D": 2.34, "symmetry_number": 1}, "CH4": {"spin": "singlet", "reacting_bonds": ["H–C 1.10 Å, order 1.00"], "dipole_D": 0.0, "symmetry_number": 12}}, "reaction_enthalpy_at_298_K_kJ_mol": {"ωB97M-V": -93.8, "PW6B95-D3(BJ)": -97.1, "PBE0-D3(BJ)": -90.2, "r²SCAN-D4": -100.9, "CCSD(T)": -97.1, "range": "10.7 kJ/mol, 11% of their mean size", "signs": "agree"}, "of_which_zero_point_kJ_mol": -1.5, "reaction_entropy_at_298_K_J_mol_K": -49.7, "ωB97M-V_reaction_free_energy_at_1_bar_kJ_mol": {"100 °C": -75.6, "200 °C": -71.1, "300 °C": -66.6, "400 °C": -62.2}, "paths": [{"whole_spin": "singlet", "tries": 208, "path": "The lowest found. A lower one may exist.", "stages": [{"saddle_between": "the reactants' complex and the products' complex, by descents on the potential, whose saddle is like this one", "imaginary_mode_cm-1": "1478i", "enthalpy_over_the_free_reactants_at_298_K_kJ_mol": {"ωB97M-V": 22.4, "PW6B95-D3(BJ)": 21.1, "PBE0-D3(BJ)": 9.1, "r²SCAN-D4": -0.1, "CCSD(T)": 24.3, "range": "24.4 kJ/mol, 158% of their mean size", "signs": "too near zero to tell"}, "of_which_zero_point_kJ_mol": -4.5, "entropy_at_298_K_J_mol_K": -185.2, "parting": ["Al–C 2.18 Å, order 0.59", "H–N 1.35 Å, order 0.37"], "forming": ["Al–N 1.90 Å, order 0.73; summed over that group's 2 donor atoms, 0.80", "H–C 1.42 Å, order 0.45"], "other_bonds_between_the_two": ["Al–H 1.79 Å, order 0.18"], "charge_on_the_first_reactants_atoms_e": -0.01, "structure_Å": "Al 0.00 0.00 0.00; C 0.35 1.01 1.90; H -0.31 1.69 2.46; H 0.10 0.00 2.29; H 1.40 1.20 2.18; C 1.57 -1.07 -0.40; H 1.49 -1.55 -1.39; H 2.49 -0.47 -0.40; H 1.72 -1.88 0.34; C -1.73 -2.45 1.53; H -0.64 -2.46 1.69; H -2.18 -1.80 2.30; H -2.10 -3.47 1.68; C -2.08 -1.93 0.14; H -1.59 -2.59 -0.61; C -3.58 -1.95 -0.12; H -3.80 -1.56 -1.13; H -3.98 -2.97 -0.04; H -4.09 -1.31 0.62; O -1.60 -0.61 -0.04; N -1.42 2.32 -0.90; H -1.67 2.90 -0.10; H -2.07 1.55 -0.92; N -0.11 1.78 -0.66; H 0.54 2.18 -1.32; H 0.20 1.66 0.65"}], "lowest_complexes_found": [{"what": "the reactants' complex", "enthalpy_over_the_free_reactants_at_298_K_kJ_mol": {"ωB97M-V": -108.2, "PW6B95-D3(BJ)": -105.7, "PBE0-D3(BJ)": -109.6, "r²SCAN-D4": -112.5, "range": "6.8 kJ/mol, 6% of their mean size", "signs": "agree"}, "entropy_at_298_K_J_mol_K": -185.4, "parting": ["Al–C 1.97 Å, order 1.09", "H–N 1.02 Å, order 0.94"], "forming": ["Al–N 2.08 Å, order 0.51; summed over that group's 2 donor atoms, 0.54", "H–C 3.04 Å, order 0.00"], "charge_on_the_first_reactants_atoms_e": -0.27}]}], "rates": {"°C": [100, 200, 300, 400], "log10_rate_constant_cm3_per_molecule_and_s": {"ωB97M-V": [-18.6, -18.0, -17.5, -17.1], "PW6B95-D3(BJ)": [-18.5, -17.9, -17.4, -17.0], "PBE0-D3(BJ)": [-16.9, -16.6, -16.4, -16.1], "r²SCAN-D4": [-16.0, -15.8, -15.7, -15.5], "CCSD(T)": [-18.9, -18.2, -17.7, -17.3], "range": [2.9, 2.4, 2.0, 1.8]}, "ωB97M-V_log10_chance_per_collision": [-9.3, -8.7, -8.3, -7.9], "ωB97M-V_limited_at_300_°C_by": "a saddle", "ωB97M-V_tunnelling_factor_at_the_highest_saddle": [4.0, 2.3, 1.8, 1.5]}, "run_times": ["search over shapes, conformers and spins, with the learned potential OrbMol-v2, 4 runs (5 to 21 atoms): 9 to 78 s each on 4 vCPUs (AMD EPYC, Intel Xeon).", "ωB97X-D3(BJ) relaxations and vibrations, and single points in four functionals, in PySCF, 2 runs (20 to 21 atoms): 726 to 1,458 s each on 8 vCPUs (AMD EPYC).", "ωB97X-D3(BJ) relaxations and vibrations, and single points in four functionals, in PySCF, 2 runs (5 to 6 atoms): 15 to 35 s each on 4 vCPUs (AMD EPYC).", "search for a reaction's path, with the learned potential OrbMol-v2, 2 runs (26 atoms): 988 to 1,059 s each on 16 vCPUs (AMD EPYC).", "ωB97X-D3(BJ) saddle search and vibrations, and single points in four functionals, in PySCF (26 atoms): 2,451 s on 8 vCPUs (AMD EPYC).", "ωB97X-D3(BJ) relaxation of a complex, its vibrations, and single points in four functionals, in PySCF (26 atoms): 2,098 s on 8 vCPUs (AMD EPYC).", "CCSD(T) in a triple-zeta basis, and MP2 in that and a quadruple-zeta one, in PySCF, 2 runs (21 to 26 atoms): 3,294 to 8,501 s each on 32 vCPUs (AMD EPYC, Intel Xeon).", "CCSD(T) in a triple-zeta basis, and MP2 in that and a quadruple-zeta one, in PySCF (20 atoms): 2,099 s on 16 vCPUs (Intel Xeon).", "CCSD(T) in a triple-zeta basis, and MP2 in that and a quadruple-zeta one, in PySCF, 2 runs (5 to 6 atoms): 7 to 22 s each on 4 vCPUs (AMD EPYC)."]}